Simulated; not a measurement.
{"material": "Pnnm InS(010) on P2₁/c Ba₃P₁₄(10-1)", "family": "junctions of semiconductors and insulators", "design": {"substrate": "Ba3P14", "film": "InS", "fit": 1}, "method": "One abrupt interface between two stoichiometric slabs in vacuum, at 0 K, with the film strained to the substrate. Indices are on the axes of each space group's standard setting. Each crystal was relaxed beforehand in r²SCAN+rVV10 in VASP. The learned potential PET-MAD ranked its faces and endings, and with D3 chose the arrangement, and but for magnetic metals and some other magnets set the film's thinning and inner displacements and each slab's far face, which DFT holds as they are. r²SCAN+rVV10 in our DFT code (PAW, 480 eV, dipole correction) relaxed up to 6 Å on each side of the interface, and the same atoms of each slab alone, for up to three pairs of endings. The values are those of the pair with the highest work of separation less the cost of its two cuts, which is the potential's less what the bare slabs gain in DFT. Band edges are those of the unstrained bulk crystals in HSE06, plus any spin–orbit shift from r²SCAN in VASP, lined up by the atoms' potentials in each slab's middle, and followed to the interface along any field there.", "check_against_measurements": {"summary": "The valence offsets were compared with published measurements on 103 pairs, whatever face was measured, and the conduction offsets on 40, many of them derived from measured gaps. They were 0.91 and 0.93 eV off (root mean square). Half of the valence offsets were within 0.38 eV, but 19 missed by over 1 eV, and the worst by 3.9 eV. Sorted afterwards, those with a face that is said to be made neutral by a partly filled plane, or with a warning of a field, did no better than predicting no change, and those with a gap of over 6 eV were about 1.2 eV off. The work and the dipole are unchecked. About a fifth of the library was added after this comparison: most of its magnets, ordered alloys and semimetals, every crystal of over 24 atoms, and those with Pr, Nd or a noble gas.", "properties": {"valence offset": {"bar": "missed, with a mean error in a change of 0.92 eV, against a bar of 0.35 and 1.76 for predicting no change", "least_change_taken_as_resolved": "0.95 eV"}, "conduction offset": {"bar": "missed, with a mean error in a change of 0.70 eV, against a bar of 0.35 and 1.42 for predicting no change", "least_change_taken_as_resolved": "0.95 eV"}}}, "warnings": ["Only those faces of Ba₃P₁₄ that have small cells were tried, so it may have one of lower energy.", "Nothing tests how far the two crystals would react in time, or whether this interface could be grown. Other faces, endings or oxygen contents can give very different values."], "caution": "Some of these results are doubtful; see the notes after them.", "substrate": {"formula": "Ba3P14", "space_group": "P2_1/c", "lattice_lengths_A": [6.536, 12.994, 11.892], "face": "(10-1)", "cells_in_the_ending": 1, "outer_planes_before_relaxing": "P, P at 0.4 Å, Ba at 0.8 Å, P₂ at 1.8 Å (the cut goes through a plane of P₅, and leaves it partly filled, with P)", "on_the_relaxed_bare_face": "each element's outermost atom lies at a depth of 0.0 Å for P and 1.2 Å for Ba", "hse06_gap_eV": 2.43, "r2scan_rvv10_gap_without_spin_orbit_coupling_eV": 1.98, "spin_orbit_coupling_included": true, "bare_ionisation_energy_eV": 5.18, "bare_electron_affinity_eV": 2.74}, "film": {"formula": "InS", "space_group": "Pnnm", "lattice_lengths_A": [4.488, 10.7, 3.954], "face": "(010)", "cells_in_the_ending": 1, "outer_planes_before_relaxing": "S, In at 0.4 Å, In at 2.9 Å", "on_the_relaxed_bare_face": "each element's outermost atom lies at a depth of 0.0 Å for S and 1.0 Å for In", "note": "The lattice lengths are the unstrained crystal's, and the bare levels the strained film's.", "hse06_gap_eV": 1.89, "r2scan_rvv10_gap_without_spin_orbit_coupling_eV": 1.48, "spin_orbit_coupling_included": true, "bare_ionisation_energy_eV": 6.92, "bare_electron_affinity_eV": 5.03}, "fit": "7 cells of InS(010) on 1 of Ba₃P₁₄(10-1), with [201] along [101], in 129.8 Å² and 242 atoms; the film is strained by +5.0% and −0.5% in the plane and −0.8% along its normal", "values": {"valence_offset_eV": -0.43, "conduction_offset_eV": -0.98, "work_of_separation_J_per_m2": 0.53, "shortest_distance_across_A": 2.07, "interface_dipole_eV": 1.31, "alignment": "staggered (type II), with the lower conduction edge in InS and the higher valence edge in Ba₃P₁₄"}, "standard_errors": {}, "definitions": {"valence_offset_eV": "The film's valence edge less the substrate's.", "conduction_offset_eV": "The film's conduction edge less the substrate's.", "work_of_separation_J_per_m2": "The energy to part the interface into two relaxed slabs, with the film still strained.", "shortest_distance_across_A": "The shortest distance between an atom of the substrate and one of the film.", "interface_dipole_eV": "How far joining raises the film's levels against the substrate's, from where a common vacuum level puts them."}, "search": ["the learned potential PET-MAD, with D3's dispersion, relaxed 32 placings, and has a work of separation of 0.55 J/m² for this one", "Ba₃P₁₄ ends, before relaxing and in one cell of its face, in P, P at 0.4 Å, Ba at 0.8 Å, P₂ at 1.8 Å (the cut goes through a plane of P₅, and leaves it partly filled, with P)", "InS ends, before relaxing and in one cell of its face, in S, In at 0.4 Å, In at 2.9 Å"], "other_endings": [], "bonding": "shortest distance across 2.07 Å (S–P, the film's atom first); contacts within 1.17 times their covalent radii and 0.7 Å of both atoms' shortest: S–P 0.8 per nm² at 2.07 Å, In–P 1.5 per nm² at 2.71–2.74 Å, S–Ba 3.1 per nm² at 3.10–3.35 Å", "structure": {"cell_A": [[9.986, 0.0, 0.0], [0.0, 12.994, 0.0], [0.0, 0.0, 61.44]], "symbols": "P P Ba P P P P P Ba P P P P P P P Ba Ba P P P P P P P Ba P P P P P P P Ba Ba P P P P P P P Ba P P P P P P P Ba Ba P P P P P P P Ba P P P P P P P Ba Ba P P P P P P P Ba P P P P P P P Ba Ba P P P P P P P Ba P P P P P Ba P P S In In S S In In S S In In S S In In S S In In S S In In S S In In S S In In S S In In S S In In S S In In S S In In S S In In S S In In S S In In S S In In S S In In S S In In S S In In S S In In S S In In S S In In S S In In S S In In S S In In S S In In S S In In S S In In S S In In S S In In S S In In S S In In S S In In S S In In S S In In S", "substrate_atoms": 102, "positions_from_the_learned_potential_A": [[2.06, 5.46, 6.76], [2.89, 3.46, 7.13], [9.08, 4.78, 7.97], [4.71, 3.88, 8.29], [1.55, 2.73, 8.72], [2.1, 6.17, 8.77], [8.72, 8.34, 8.95], [6.65, 7.5, 9.17], [9.95, 12.92, 9.73], [3.83, 5.17, 9.75], [6.99, 0.93, 9.98], [1.7, 4.38, 10.13], [8.32, 6.6, 10.36], [8.81, 10.0, 10.3], [7.95, 2.84, 10.48], [5.65, 8.83, 10.53], [3.97, 2.03, 10.92], [1.33, 8.31, 11.46], [9.69, 2.36, 11.73], [7.35, 9.34, 11.8], [6.57, 3.61, 11.98], [6.95, 0.13, 12.0], [3.65, 11.07, 12.12], [8.29, 7.41, 12.34], [1.54, 11.88, 12.4], [5.14, 6.48, 12.69], [8.66, 1.06, 13.12], [1.96, 5.66, 13.31], [6.59, 1.92, 13.35], [3.25, 12.89, 13.42], [3.72, 9.43, 13.55], [2.86, 3.7, 13.69], [0.6, 10.6, 13.83], [8.87, 4.54, 14.1], [6.34, 11.03, 14.66], [4.63, 4.1, 14.92], [2.36, 10.2, 15.07], [1.5, 2.93, 15.21], [1.98, 6.39, 15.34], [8.62, 8.42, 15.41], [3.27, 12.17, 15.44], [6.5, 7.6, 15.66], [0.1, 0.0, 16.01], [3.69, 5.39, 16.36], [6.92, 0.83, 16.58], [1.57, 4.57, 16.61], [8.21, 6.6, 16.68], [8.69, 10.06, 16.81], [7.83, 2.8, 16.95], [5.57, 8.89, 17.1], [3.85, 1.96, 17.37], [1.32, 8.46, 17.92], [9.59, 2.39, 18.19], [7.33, 9.29, 18.34], [6.47, 3.56, 18.48], [6.94, 0.11, 18.61], [3.6, 11.07, 18.68], [8.24, 7.32, 18.71], [1.48, 11.89, 18.93], [5.07, 6.5, 19.28], [8.66, 1.1, 19.63], [1.9, 5.67, 19.85], [6.54, 1.92, 19.88], [3.2, 12.89, 19.95], [3.67, 9.43, 20.08], [2.81, 3.7, 20.22], [0.55, 10.6, 20.37], [8.82, 4.54, 20.64], [6.29, 11.03, 21.19], [4.57, 4.1, 21.46], [2.31, 10.2, 21.61], [1.45, 2.93, 21.75], [1.93, 6.36, 21.89], [8.6, 8.37, 21.91], [3.21, 12.17, 21.98], [6.5, 7.56, 22.24], [0.01, 12.99, 22.57], [3.65, 5.39, 22.93], [6.82, 0.83, 23.04], [1.52, 4.57, 23.18], [8.25, 6.59, 23.26], [8.71, 10.05, 23.26], [7.83, 2.78, 23.36], [5.57, 8.81, 23.73], [3.83, 1.89, 23.8], [1.41, 8.47, 24.34], [9.43, 2.33, 24.77], [7.4, 9.3, 24.83], [6.34, 3.72, 24.64], [6.56, 0.31, 25.11], [3.26, 11.36, 25.2], [8.35, 7.37, 25.27], [1.03, 11.7, 25.6], [5.45, 6.36, 26.32], [8.26, 1.32, 26.24], [6.24, 2.29, 26.22], [2.55, 0.02, 26.53], [3.84, 9.68, 26.44], [0.45, 10.1, 26.97], [7.4, 11.32, 27.53], [2.36, 10.0, 27.99], [2.69, 12.11, 28.55], [4.49, 5.6, 54.68], [6.11, 7.1, 53.65], [3.25, 8.54, 51.3], [4.01, 6.1, 50.97], [6.86, 7.04, 48.9], [4.68, 5.76, 48.54], [3.6, 6.16, 45.99], [2.85, 8.59, 45.63], [4.27, 5.8, 43.59], [6.45, 7.08, 43.23], [3.25, 8.54, 40.68], [4.01, 6.11, 40.33], [6.86, 7.04, 38.28], [4.68, 5.76, 37.92], [3.6, 6.16, 35.38], [2.85, 8.59, 35.01], [4.25, 5.8, 32.94], [6.42, 7.12, 32.62], [3.48, 8.7, 30.1], [3.67, 6.53, 29.0], [3.06, 1.88, 54.68], [4.69, 3.39, 53.65], [1.82, 4.82, 51.3], [2.58, 2.39, 50.97], [5.44, 3.33, 48.9], [3.25, 2.05, 48.54], [2.17, 2.44, 45.99], [1.42, 4.87, 45.63], [2.85, 2.09, 43.59], [5.03, 3.37, 43.23], [1.83, 4.83, 40.68], [2.59, 2.4, 40.33], [5.44, 3.33, 38.28], [3.25, 2.05, 37.92], [2.17, 2.44, 35.38], [1.42, 4.87, 35.01], [2.93, 1.99, 32.93], [5.13, 3.39, 32.6], [1.82, 5.27, 30.02], [2.67, 3.0, 29.18], [8.77, 3.74, 54.68], [0.41, 5.24, 53.65], [7.53, 6.68, 51.3], [8.29, 4.24, 50.97], [1.16, 5.19, 48.9], [8.96, 3.9, 48.54], [7.88, 4.3, 45.99], [7.13, 6.73, 45.63], [8.55, 3.94, 43.59], [0.75, 5.23, 43.23], [7.53, 6.69, 40.68], [8.29, 4.26, 40.33], [1.16, 5.19, 38.28], [8.96, 3.9, 37.92], [7.88, 4.3, 35.38], [7.13, 6.73, 35.01], [8.52, 4.07, 32.83], [0.87, 5.23, 32.62], [7.67, 5.85, 30.46], [6.77, 4.47, 28.64], [1.63, 11.17, 54.68], [3.26, 12.67, 53.65], [0.39, 1.11, 51.3], [1.16, 11.67, 50.97], [4.01, 12.61, 48.9], [1.82, 11.33, 48.54], [0.75, 11.73, 45.99], [9.98, 1.16, 45.63], [1.42, 11.37, 43.59], [3.6, 12.65, 43.23], [0.4, 1.12, 40.68], [1.16, 11.68, 40.33], [4.01, 12.61, 38.28], [1.82, 11.33, 37.92], [0.75, 11.73, 35.38], [9.98, 1.16, 35.01], [1.41, 11.36, 32.95], [3.63, 12.52, 32.67], [1.26, 1.71, 30.79], [0.93, 12.53, 29.52], [7.34, 0.03, 54.68], [8.97, 1.53, 53.65], [6.1, 2.97, 51.3], [6.86, 0.53, 50.97], [9.72, 1.47, 48.9], [7.53, 0.19, 48.54], [6.45, 0.59, 45.99], [5.7, 3.02, 45.63], [7.13, 0.23, 43.59], [9.31, 1.52, 43.23], [6.11, 2.98, 40.68], [6.87, 0.55, 40.33], [9.72, 1.47, 38.28], [7.53, 0.19, 37.92], [6.45, 0.59, 35.38], [5.7, 3.02, 35.01], [7.1, 0.27, 32.92], [9.17, 1.59, 32.63], [5.32, 2.91, 29.88], [6.3, 0.71, 29.2], [0.21, 7.45, 54.68], [1.83, 8.96, 53.65], [8.95, 10.39, 51.3], [9.72, 7.96, 50.97], [2.58, 8.9, 48.9], [0.4, 7.62, 48.54], [9.31, 8.01, 45.99], [8.55, 10.44, 45.63], [9.98, 7.66, 43.59], [2.17, 8.94, 43.23], [8.96, 10.4, 40.68], [9.72, 7.97, 40.33], [2.58, 8.9, 38.28], [0.4, 7.62, 37.92], [9.31, 8.01, 35.38], [8.55, 10.44, 35.01], [0.07, 7.67, 32.92], [2.27, 8.97, 32.63], [9.84, 9.18, 30.23], [9.71, 6.56, 29.23], [5.91, 9.31, 54.68], [7.54, 10.81, 53.65], [4.67, 12.25, 51.3], [5.44, 9.81, 50.97], [8.29, 10.76, 48.9], [6.1, 9.47, 48.54], [5.03, 9.87, 45.99], [4.27, 12.3, 45.63], [5.7, 9.51, 43.59], [7.88, 10.8, 43.23], [4.68, 12.26, 40.68], [5.44, 9.83, 40.33], [8.29, 10.76, 38.28], [6.1, 9.47, 37.92], [5.03, 9.87, 35.38], [4.27, 12.3, 35.01], [5.69, 9.5, 32.99], [8.06, 10.7, 32.41], [4.82, 12.1, 30.27], [5.67, 9.84, 29.66]], "relaxed_positions_A": [[2.06, 5.46, 6.76], [2.89, 3.46, 7.13], [9.08, 4.78, 7.97], [4.71, 3.88, 8.29], [1.55, 2.73, 8.72], [2.1, 6.17, 8.77], [8.72, 8.34, 8.95], [6.65, 7.5, 9.17], [9.95, 12.92, 9.73], [3.83, 5.17, 9.75], [6.99, 0.93, 9.98], [1.7, 4.38, 10.13], [8.32, 6.6, 10.36], [8.81, 10.0, 10.3], [7.95, 2.84, 10.48], [5.65, 8.83, 10.53], [3.97, 2.03, 10.92], [1.33, 8.31, 11.46], [9.69, 2.36, 11.73], [7.35, 9.34, 11.8], [6.57, 3.61, 11.98], [6.95, 0.13, 12.0], [3.65, 11.07, 12.12], [8.29, 7.41, 12.34], [1.54, 11.88, 12.4], [5.14, 6.48, 12.69], [8.66, 1.06, 13.12], [1.96, 5.66, 13.31], [6.59, 1.92, 13.35], [3.25, 12.89, 13.42], [3.72, 9.43, 13.55], [2.86, 3.7, 13.69], [0.6, 10.6, 13.83], [8.87, 4.54, 14.1], [6.34, 11.03, 14.66], [4.63, 4.1, 14.92], [2.36, 10.2, 15.07], [1.5, 2.93, 15.21], [1.98, 6.39, 15.34], [8.62, 8.42, 15.41], [3.27, 12.17, 15.44], [6.5, 7.6, 15.66], [0.1, 0.0, 16.01], [3.69, 5.39, 16.36], [6.92, 0.83, 16.58], [1.57, 4.57, 16.61], [8.21, 6.6, 16.68], [8.69, 10.06, 16.81], [7.83, 2.8, 16.95], [5.57, 8.89, 17.1], [3.85, 1.96, 17.37], [1.32, 8.46, 17.92], [9.59, 2.39, 18.19], [7.33, 9.29, 18.34], [6.47, 3.56, 18.48], [6.94, 0.11, 18.61], [3.6, 11.07, 18.68], [8.24, 7.32, 18.71], [1.48, 11.89, 18.93], [5.07, 6.5, 19.28], [8.66, 1.1, 19.63], [1.9, 5.67, 19.85], [6.54, 1.92, 19.88], [3.2, 12.89, 19.95], [3.67, 9.43, 20.08], [2.81, 3.7, 20.22], [0.55, 10.6, 20.37], [8.82, 4.54, 20.64], [6.29, 11.03, 21.19], [4.57, 4.1, 21.46], [2.31, 10.2, 21.61], [1.45, 2.93, 21.75], [1.94, 6.37, 21.88], [8.59, 8.36, 21.93], [3.21, 12.17, 21.98], [6.47, 7.58, 22.3], [0.02, 13.01, 22.56], [3.66, 5.4, 22.94], [6.84, 0.81, 23.07], [1.53, 4.57, 23.18], [8.22, 6.58, 23.28], [8.74, 10.05, 23.27], [7.82, 2.78, 23.36], [5.61, 8.86, 23.8], [3.87, 1.88, 23.79], [1.39, 8.41, 24.33], [9.41, 2.37, 24.78], [7.46, 9.31, 24.88], [6.33, 3.73, 24.66], [6.58, 0.27, 25.13], [3.27, 11.36, 25.21], [8.36, 7.35, 25.3], [1.0, 11.65, 25.59], [5.43, 6.37, 26.21], [8.26, 1.34, 26.26], [6.23, 2.28, 26.22], [2.51, 0.0, 26.52], [3.84, 9.67, 26.45], [0.46, 10.07, 26.97], [7.5, 11.36, 27.59], [2.36, 9.98, 27.97], [2.67, 12.1, 28.53], [4.45, 5.62, 54.66], [6.08, 7.12, 53.63], [3.21, 8.56, 51.27], [3.98, 6.12, 50.94], [6.83, 7.07, 48.87], [4.64, 5.78, 48.51], [3.57, 6.18, 45.97], [2.81, 8.61, 45.6], [4.24, 5.82, 43.56], [6.42, 7.11, 43.2], [3.22, 8.57, 40.66], [3.98, 6.14, 40.3], [6.83, 7.07, 38.25], [4.64, 5.78, 37.89], [3.57, 6.18, 35.35], [2.81, 8.61, 34.98], [4.24, 5.81, 32.93], [6.4, 7.15, 32.59], [3.48, 8.67, 30.07], [3.7, 6.49, 28.99], [3.03, 1.91, 54.66], [4.65, 3.41, 53.63], [1.79, 4.85, 51.27], [2.55, 2.41, 50.94], [5.4, 3.35, 48.87], [3.22, 2.07, 48.51], [2.14, 2.47, 45.97], [1.39, 4.9, 45.6], [2.81, 2.11, 43.56], [5.0, 3.4, 43.2], [1.79, 4.86, 40.66], [2.55, 2.43, 40.3], [5.4, 3.35, 38.25], [3.22, 2.07, 37.89], [2.14, 2.47, 35.35], [1.39, 4.9, 34.98], [2.91, 2.0, 32.92], [5.12, 3.39, 32.56], [1.82, 5.26, 29.98], [2.69, 2.97, 29.16], [8.73, 3.77, 54.66], [0.37, 5.27, 53.63], [7.49, 6.7, 51.27], [8.26, 4.27, 50.94], [1.12, 5.21, 48.87], [8.92, 3.93, 48.51], [7.85, 4.33, 45.97], [7.09, 6.75, 45.6], [8.52, 3.97, 43.56], [0.72, 5.25, 43.2], [7.5, 6.71, 40.66], [8.26, 4.28, 40.3], [1.12, 5.21, 38.25], [8.92, 3.93, 37.89], [7.85, 4.33, 35.35], [7.09, 6.75, 34.98], [8.5, 4.1, 32.84], [0.87, 5.25, 32.58], [7.65, 5.93, 30.4], [6.78, 4.47, 28.62], [1.6, 11.19, 54.66], [3.23, 12.69, 53.63], [0.36, 1.13, 51.27], [1.12, 11.69, 50.94], [3.98, 12.64, 48.87], [1.79, 11.35, 48.51], [0.72, 11.75, 45.97], [9.95, 1.19, 45.6], [1.39, 11.39, 43.56], [3.57, 12.68, 43.2], [0.37, 1.14, 40.66], [1.13, 11.71, 40.3], [3.98, 12.64, 38.25], [1.79, 11.35, 37.89], [0.72, 11.75, 35.35], [9.95, 1.19, 34.98], [1.39, 11.36, 32.93], [3.61, 12.52, 32.62], [1.24, 1.72, 30.78], [0.9, 12.54, 29.51], [7.31, 0.05, 54.66], [8.93, 1.56, 53.63], [6.07, 2.99, 51.27], [6.83, 0.55, 50.94], [9.68, 1.5, 48.87], [7.5, 0.22, 48.51], [6.42, 0.61, 45.97], [5.67, 3.04, 45.6], [7.09, 0.25, 43.56], [9.27, 1.54, 43.2], [6.07, 3.0, 40.66], [6.83, 0.57, 40.3], [9.68, 1.5, 38.25], [7.5, 0.22, 37.89], [6.42, 0.61, 35.35], [5.67, 3.04, 34.98], [7.06, 0.3, 32.91], [9.13, 1.63, 32.61], [5.31, 2.93, 29.84], [6.32, 0.71, 29.25], [0.18, 7.48, 54.66], [1.8, 8.98, 53.63], [8.92, 10.42, 51.27], [9.68, 7.98, 50.94], [2.55, 8.92, 48.87], [0.37, 7.64, 48.51], [9.28, 8.04, 45.97], [8.52, 10.47, 45.6], [9.95, 7.68, 43.56], [2.14, 8.96, 43.2], [8.93, 10.43, 40.66], [9.69, 7.99, 40.3], [2.55, 8.92, 38.25], [0.37, 7.64, 37.89], [9.28, 8.04, 35.35], [8.52, 10.47, 34.98], [0.05, 7.68, 32.91], [2.29, 8.98, 32.58], [9.83, 9.18, 30.28], [9.73, 6.54, 29.19], [5.88, 9.33, 54.66], [7.51, 10.84, 53.63], [4.64, 12.27, 51.27], [5.4, 9.84, 50.94], [8.26, 10.78, 48.87], [6.07, 9.5, 48.51], [5.0, 9.89, 45.97], [4.24, 12.32, 45.6], [5.67, 9.54, 43.56], [7.85, 10.82, 43.2], [4.65, 12.28, 40.66], [5.41, 9.85, 40.3], [8.26, 10.78, 38.25], [6.07, 9.5, 37.89], [5.0, 9.89, 35.35], [4.24, 12.32, 34.98], [5.67, 9.53, 32.97], [8.04, 10.75, 32.37], [4.83, 12.07, 30.23], [5.68, 9.81, 29.61]], "largest_force_eV_per_A": 0.025}, "notes_on_the_results": {"warnings": ["Ba₃P₁₄'s bare levels, and so the dipole, are those of its partly filled plane, and may be far from a real surface's. So may the line-up, where the crystals hardly bond.", "The joined cell has rearranged, moving an atom of Ba in Ba₃P₁₄ by 1.3 Å and an atom of S in InS by 1.8 Å, and another search could end elsewhere.", "The crystals have begun to react or mix, and the values include that. These atoms have lost at least half of their shortest bonds to their own crystal, and are bonded to the other: 1 S of InS (from In to P)."]}, "run_times": ["structure search with the learned potential PET-MAD and D3 (242 atoms): 731 s on 16 vCPUs (AMD EPYC).", "r²SCAN+rVV10 potentials and edges of a bulk crystal in our DFT code, 2 runs (8 to 34 atoms): 10 to 13 s each on 16 vCPUs (AMD EPYC, Intel Xeon).", "HSE06 band edges of a bulk crystal in our DFT code (34 atoms): 10 s on 60 vCPUs (AMD EPYC).", "HSE06 band edges of a bulk crystal in our DFT code (8 atoms): 8 s on 16 vCPUs (AMD EPYC).", "r²SCAN+rVV10 relaxation of a slab in our DFT code, 3 runs (102 to 242 atoms): 80 to 1,279 s each on 16 vCPUs (AMD EPYC, Intel Xeon).", "r²SCAN+rVV10 single point of a slab in our DFT code, 3 runs (102 to 242 atoms): 49 to 222 s each on 16 vCPUs (AMD EPYC)."]}